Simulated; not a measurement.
{"formula": "Bi2CdF12", "space_group": "P-1", "property": "effective masses", "method": {"name": "r²SCAN+rVV10 without spin–orbit coupling or phonons, as the bare bands' conductivity masses, averaged over each edge's carriers at 300 K", "program": "The DFT code and BoltzTraP2 26.3.1", "known_error": "We have no test on bands as narrow as its holes', whose masses depend strongly on the functional, and whose real carriers often hop as small polarons, while in our tests the electrons' masses of 12 semiconductors were 8% off HSE06's."}, "notes": ["A carrier's mass is the harmonic mean over directions.", "The distance to the next band is the least at one k-point, among the states within 0.1 eV of the edge.", "Spin–orbit coupling on its heavy atoms can change the masses markedly.", "Coordinates of k are in the reciprocal axes of the conventional cell.", "The remaining notes are on the crystal's structure and ground state.", "The gap of a halide in r²SCAN+rVV10 is typically 25 to 35% too narrow, by our tests."], "caution": "Some of these results are doubtful; see the notes after them.", "structure": {"cell": {"a": 5.048, "b": 5.656, "c": 8.751, "alpha": 104.65, "beta": 90.95, "gamma": 116.13}, "sites": [["Bi", "2i", 0.2263, 0.475, 0.7188], ["Cd", "1a", 0, 0, 0], ["F", "2i", 0.1873, 0.7361, 0.6181], ["F", "2i", 0.2032, 0.7582, 0.2856], ["F", "2i", 0.2184, 0.7298, 0.9328], ["F", "2i", 0.2933, 0.2643, 0.8625], ["F", "2i", 0.2987, 0.2447, 0.5323], ["F", "2i", 0.3238, 0.2801, 0.2184]], "relaxed_in": "r²SCAN+rVV10", "starting_structure": "a guess, made by putting other elements into another crystal's structure, and relaxing or resizing it with learned potentials"}, "values": {"electron_mass_mₑ": 0.83, "electron_masses_by_direction_mₑ": {"at 8° from the normal to the ac plane": 0.81, "at 16° from c": 0.82, "at 15° from a": 0.86}, "electron_mass_within_layers_mₑ": 0.83, "electron_density_of_states_mass_mₑ": 0.8, "effective_density_of_conduction_states_at_300_K_per_cm3": 1.8e+19, "conduction_bottom_at": "Γ", "distance_to_the_next_conduction_band_eV": 0.78, "hole_mass_mₑ": 14, "hole_masses_by_direction_mₑ": {"at 6° from [101]": 9.2, "at 23° from the normal to the bc plane": 15, "at 20° from the normal to the ac plane": 28}, "hole_mass_within_layers_mₑ": 17, "hole_density_of_states_mass_mₑ": 20, "effective_density_of_valence_states_at_300_K_per_cm3": 2.3e+21, "valence_top_at": "near k = (0.33, 0.17, −0.12)", "distance_to_the_next_valence_band_eV": 0.0}, "ground_state": {"method": "r²SCAN+rVV10", "program": "dft", "energy_above_hull_meV_per_atom": 0, "magnetic_order": "none"}, "notes_on_the_results": {"notes": ["HSE06 puts the valence top at zone-boundary point k = (0, 0.5, 0), so the holes' masses may differ from these.", "The interpolation failed our checks on a uniform k-mesh of 256 points, so these masses are from one of 720, with any finer points near the band edges."]}, "run_times": {"this_property": ["r²SCAN+rVV10 single point with band energies, 10 runs (15 atoms, 48 k-points): from 7 s (bands at 140 k-points) to 32 s (bands at 764 k-points) on 16 vCPUs, summing to 2.8 min.", "r²SCAN+rVV10 single point with band energies, 2 runs (15 atoms, 48 k-points, bands at 1 k-point): 14 to 16 s each on 4 vCPUs (Intel Xeon).", "BoltzTraP2, band interpolation and Boltzmann transport (15 atoms, 12 bands, 543 irreducible k-points): 13 s on 4 vCPUs (Intel Xeon).", "BoltzTraP2, band interpolation and Boltzmann transport (15 atoms, 12 bands, 1,895 irreducible k-points): 48 s on 32 vCPUs (Intel Xeon).", "Together these used 73 vCPU-minutes."]}}